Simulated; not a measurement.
{"property": "ideal shear strength", "host": "Bi2O2Se", "host_structure": "anti-ThCr2Si2-type", "load": "shear on (0 0 1) along [0 1 0]", "series": ["Ideal strengths of anti-ThCr2Si2-type Bi2O2Se", "The ideal strength of anti-ThCr2Si2-type crystals in shear on (0 0 1) along [0 1 0]"], "definition": "The crystal's (0 0 1) planes, whose normal is z, are sheared evenly towards [0 1 0], which is x, with its atoms and the other five stresses relaxed. The ideal strength is the first peak of the true stress against the engineering strain, along a path that keeps the cell's periodicity and the symmetry that the load leaves. It is an upper bound for a crystal with no defects, and real ones usually fail far below it.", "method": "r²SCAN, PBEsol and RPBE each relaxed the crystal and followed its own path, in VASP 6.6.1 (a patched build), in a cell of 5 atoms with 256 k-points and Gaussian smearing of 0.07 eV. All values are from plane waves to 600 eV and the PAW datasets Bi_d_GW, O_GW_new and Se_GW. Stresses were corrected for the basis's Pulay stress. An optimiser of ours relaxed whatever the load's symmetry leaves free, until what was left should change the stress by about 1% or 0.02 GPa, though a point, even the peak, can be some 6% high where the crystal is about to give way. The highest point was then nudged, within that symmetry, and relaxed again more tightly. A fall of under 2% or 0.03 GPa isn't counted as a peak. The peak is the highest calculated point, so its strain can be off by half a step, and its stress can be about 2% low. HSE06 is a single point at r²SCAN's peak, on 32 k-points. Its stress is the slope of its energy along that path, with r²SCAN's change to the finer mesh added, so it only estimates its own peak. The runs had no spin. r²SCAN's path was tested near its highest stress, and further back if it was unstable there. The test took the phonons by finite displacements (Phonopy), at the 6 wavevectors of a supercell of 30 atoms with 15 k-points, and long waves in every direction from the elastic constants under that stress. It misses instabilities at other wavevectors, and any that has healed by that strain. Wavevectors are in the conventional cell's reciprocal vectors. A long wave's stiffness isn't given where a phonon at Γ is imaginary. Gaps are those on the k-mesh. There is no spin–orbit coupling, zero-point motion or temperature.", "known_errors": "On the cases calculated so far, the main method missed its check against published measurements, most of them taken from abstracts or at second hand: a crystal's lowest limit in shear differed from the stress at an indenter's first pop-in by 38% (1.9 GPa) at the median of 22 crystals, and was the higher in 12, and the order was right in 83% of the pairs whose measurements differ by over 30%. In a sample of cases, a finer k-mesh with less smearing moved most peaks by under 1%, but several metals' by up to 7%. Where a curve pauses, the mesh can also decide whether that pause counts as the first peak, and so change the value severalfold. Single points in a second code, our DFT code, on the same structures gave most peak stresses within 2%, and all over 1 GPa within 6%. Where PBEsol's peak was estimated in the same way as HSE06's, as a test, it missed that functional's own by 1% at the median, but by over 10% in a few cases.", "doubts": ["Some of these results are doubtful; see the notes after them."], "peak_stress_GPa": {"r2SCAN": 2.79, "PBEsol": 3.11, "RPBE": 0.84, "HSE06": 2.41}, "agreement": "The methods span 2.27 GPa, or 99% of their mean size.", "strain_at_the_peak_percent": {"r2SCAN": 28.0, "PBEsol": 22.3, "RPBE": 24.5}, "how_the_path_ends": {"r2SCAN, PBEsol and RPBE": "The stress passes through a smooth peak."}, "earlier_instability": "In r²SCAN the path becomes unstable at no more than 14.0% strain and 1.85 GPa, which is 66% of its highest stress, by a soft phonon at q = (0.333, 0, 1). Beyond that the crystal would leave this path. It may fail there, or turn into a less symmetric form that carries more, which wasn't followed.", "peak_stress_over_modulus_under_this_load_r2SCAN": 0.306, "unstrained_crystal": {"space_group": "I4/mmm (139)", "conventional_cell_to_which_the_indices_refer": {"r2SCAN": {"a_ang": 3.895, "c_ang": 12.293}, "PBEsol": {"a_ang": 3.875, "c_ang": 12.157}, "RPBE": {"a_ang": 3.961, "c_ang": 12.577}}, "modulus_under_this_load_from_the_elastic_constants_r2SCAN_GPa": 9.1, "the_same_from_a_parabola_through_the_path's_first_three_points_r2SCAN_GPa": 8.3, "structure_r2SCAN": {"cell_ang": [[1.947, 1.947, 6.146], [-1.947, -1.947, 6.146], [1.947, -1.947, -6.146]], "atoms_ang": ["Bi 0.000 0.000 4.333", "Bi 0.000 0.000 7.960", "O 1.947 0.000 3.073", "O 0.000 -1.947 3.073", "Se 0.000 0.000 0.000"]}}, "path_r2SCAN": {"columns": ["strain_percent", "stress_GPa", "energy_meV_per_atom", "volume_change_percent", "strain_along_z_percent", "the_Bi–Se_bond_that_stretches_most_ang", "gap_eV"], "rows": ["0.0 | 0.0 | 0.0 | 0.0 | 0.0 | 3.297 | 0.83", "1.4 | 0.12 | 0.1 | 0.1 | 0.0 | 3.331 | 0.82", "3.5 | 0.34 | 0.7 | 0.2 | 0.0 | 3.382 | 0.84", "7.0 | 0.77 | 2.8 | 0.8 | 0.1 | 3.474 | 0.88", "10.5 | 1.3 | 7.0 | 1.8 | 0.3 | 3.569 | 0.95", "14.0 | 1.85 | 13.4 | 3.1 | 0.6 | 3.667 | 1.02", "17.5 | 2.3 | 21.8 | 4.6 | 1.1 | 3.768 | 1.11", "21.0 | 2.6 | 31.8 | 6.2 | 1.7 | 3.872 | 1.2", "24.5 | 2.76 | 42.6 | 8.0 | 2.5 | 3.977 | 1.27", "28.0 | 2.79 | 53.9 | 9.8 | 3.3 | 4.083 | 1.24", "31.5 | 2.72 | 65.1 | 11.6 | 4.0 | 4.19 | 1.22"]}, "tests_of_stability_r2SCAN": {"columns": ["strain_percent", "lowest_phonon", "stiffness_of_the_softest_long_wave_GPa"], "rows": ["14.0 | 0.77i THz at q = (0.333, 0, 1) | 14.3", "17.5 | 1.02i THz at q = (0.333, 0, 1) | –", "21.0 | 1.23i THz at q = (0.333, 0, 1) | –", "24.5 | 1.32i THz at q = (0.333, 0, 1) | –"]}, "path_PBEsol_strain_percent_and_stress_GPa": "0.0 0.0; 1.4 0.26; 3.5 0.67; 7.0 1.34; 10.5 1.99; 14.0 2.54; 17.5 2.92; 21.0 3.09; 22.3 3.11; 24.5 3.07; 28.0 2.92", "path_RPBE_strain_percent_and_stress_GPa": "0.0 0.0; 1.4 0.02; 3.5 0.08; 7.0 0.21; 10.5 0.4; 14.0 0.6; 17.5 0.75; 21.0 0.83; 24.5 0.84; 28.0 0.82; 31.5 0.78", "at_the_highest_stress_r2SCAN": {"space_group": "C2/m (12)", "stresses_xx_yy_zz_yz_xz_xy_GPa_tension_positive": [-0.01, 0.0, 0.0, 0.0, 2.79, 0.0], "bonds_in_the_cell_with_their_lengths_unstrained_and_here_ang": ["4 Bi–Se: 3.30 to 4.08", "2 O–O: 2.75 to 2.93", "2 Bi–O: 2.32 to 2.47", "1 Se–Se: 3.89 to 4.10", "4 Bi–O: 2.32 to 2.36", "1 Se–Se: 3.89 to 3.93", "2 O–O: 2.75 to 2.77", "2 Bi–O: 2.32 to 2.22", "4 Bi–Se: 3.30 to 2.98"], "structure": {"cell_ang": [[3.772, 1.966, 6.347], [-0.33, -1.966, 6.347], [0.33, -1.966, -6.347]], "atoms_ang": ["Bi 0.773 0.000 4.395", "Bi 2.669 0.000 8.299", "O 2.969 0.000 3.265", "O 0.803 -1.966 3.082", "Se 0.000 0.000 0.000"]}}, "gaps_there_on_HSE06's_mesh_eV": {"HSE06": 1.66, "r2SCAN": 1.27}, "notes_on_the_results": {"doubts": ["HSE06's estimate is rough, since on its coarser k-mesh the same estimate of r²SCAN's own stress is 8% off."]}, "run_times": ["r²SCAN relaxation of the crystal, in VASP (5 atoms): 398 s on 16 vCPUs (AMD EPYC).", "r²SCAN relaxations along the path, in VASP, 2 runs (5 atoms): 467 to 1,280 s each on 16 vCPUs (Intel Xeon).", "HSE06 single point at the peak, in VASP (5 atoms): 675 s on 32 vCPUs (AMD EPYC).", "r²SCAN single point at the peak, in VASP (5 atoms): 40 s on 16 vCPUs (AMD EPYC).", "r²SCAN phonons and stiffness of the unstrained crystal, in VASP (20 atoms): 1,298 s on 32 vCPUs (AMD EPYC).", "r²SCAN phonons and stiffness of the strained crystal, in VASP, 4 runs (30 atoms): 2,172 to 3,064 s each on 32 vCPUs (AMD EPYC).", "PBEsol relaxation of the crystal, in VASP (5 atoms): 59 s on 16 vCPUs (Intel Xeon).", "PBEsol relaxations along the path, in VASP (5 atoms): 723 s on 16 vCPUs (AMD EPYC).", "RPBE relaxation of the crystal, in VASP (5 atoms): 72 s on 16 vCPUs (Intel Xeon).", "RPBE relaxations along the path, in VASP (5 atoms): 716 s on 16 vCPUs (Intel Xeon)."]}